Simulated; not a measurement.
{"material": "I-4 ZnAl₂Se₄(001) on R-3m NaTmS₂(10-14)", "family": "junctions of semiconductors and insulators", "design": {"substrate": "NaTmS2", "film": "ZnAl2Se4", "fit": 1}, "method": "One abrupt interface between two stoichiometric slabs in vacuum, at 0 K, with the film strained to the substrate. Indices are on the axes of each space group's standard setting. Each crystal was relaxed beforehand in r²SCAN+rVV10 in VASP. The learned potential PET-MAD ranked its faces and endings, and with D3 chose the arrangement, and but for magnetic metals and some other magnets set the film's thinning and inner displacements and each slab's far face, which DFT holds as they are. r²SCAN+rVV10 in our DFT code (PAW, 480 eV, dipole correction) relaxed up to 6 Å on each side of the interface, and the same atoms of each slab alone, for up to three pairs of endings. The values are those of the pair with the highest work of separation less the cost of its two cuts, which is the potential's less what the bare slabs gain in DFT. Band edges are those of the unstrained bulk crystals in HSE06, plus any spin–orbit shift from r²SCAN in VASP, lined up by the atoms' potentials in each slab's middle, and followed to the interface along any field there.", "check_against_measurements": {"summary": "The valence offsets were compared with published measurements on 103 pairs, whatever face was measured, and the conduction offsets on 40, many of them derived from measured gaps. They were 0.91 and 0.93 eV off (root mean square). Half of the valence offsets were within 0.38 eV, but 19 missed by over 1 eV, and the worst by 3.9 eV. Sorted afterwards, those with a face that is said to be made neutral by a partly filled plane, or with a warning of a field, did no better than predicting no change, and those with a gap of over 6 eV were about 1.2 eV off. The work and the dipole are unchecked. About a fifth of the library was added after this comparison: most of its magnets, ordered alloys and semimetals, every crystal of over 24 atoms, and those with Pr, Nd or a noble gas.", "properties": {"valence offset": {"bar": "missed, with a mean error in a change of 0.92 eV, against a bar of 0.35 and 1.76 for predicting no change", "least_change_taken_as_resolved": "0.95 eV"}, "conduction offset": {"bar": "missed, with a mean error in a change of 0.70 eV, against a bar of 0.35 and 1.42 for predicting no change", "least_change_taken_as_resolved": "0.95 eV"}}}, "known_limit": "Where our DFT code holds a lanthanide's 4f shell in the core, it uses pslibrary's PAW files with an added f projector. That projector was set by agreement with VASP, so a repeat in VASP isn't wholly independent. Our DFT code often warns that a k-mesh, which is shifted off Γ, lacks the crystal's symmetry. For 107 bulk crystals with that warning, the HSE06 gaps were within 0.1 eV of VASP's. Its effect on the slabs is untested.", "warnings": ["The 4f electrons of Tm are held in the core, as for a trivalent atom, by pslibrary's PAW files with an added f projector that was set by agreement with VASP.", "Nothing tests how far the two crystals would react in time, or whether this interface could be grown. Other faces, endings or oxygen contents can give very different values."], "caution": "Some of these results are doubtful; see the notes after them.", "substrate": {"formula": "NaTmS2", "space_group": "R-3m", "lattice_lengths_A": [3.896, 3.896, 19.649], "face": "(10-14)", "cells_in_the_ending": 1, "outer_planes_before_relaxing": "NaTmS₂, NaTmS₂ at 2.9 Å", "on_the_relaxed_bare_face": "each element's outermost atom lies at a depth of 0.0 Å for S, 0.1 Å for Na and 0.3 Å for Tm", "hse06_gap_eV": 3.17, "r2scan_rvv10_gap_without_spin_orbit_coupling_eV": 2.67, "spin_orbit_coupling_included": true, "bare_ionisation_energy_eV": 5.76, "bare_electron_affinity_eV": 2.6}, "film": {"formula": "ZnAl2Se4", "space_group": "I-4", "lattice_lengths_A": [5.543, 5.543, 10.852], "face": "(001)", "cells_in_the_ending": 2, "outer_planes_before_relaxing": "Al, Se₄ at 1.3 Å, Zn₂Al₂ at 2.7 Å", "on_the_relaxed_bare_face": "each element's outermost atom lies at a depth of 0.0 Å for Se, 0.7 Å for Al and 1.1 Å for Zn", "note": "The lattice lengths are the unstrained crystal's, and the bare levels the strained film's.", "hse06_gap_eV": 3.23, "r2scan_rvv10_gap_without_spin_orbit_coupling_eV": 2.89, "spin_orbit_coupling_included": true, "bare_ionisation_energy_eV": 7.04, "bare_electron_affinity_eV": 3.81}, "fit": "2 cells of ZnAl₂Se₄(001) on 2 of NaTmS₂(10-14), with [110] along [1-210], in 61.9 Å² and 112 atoms; the film is strained by +1.4% and −0.6% in the plane and −0.4% along its normal", "values": {"valence_offset_eV": 0.88, "conduction_offset_eV": 0.94, "work_of_separation_J_per_m2": 0.73, "shortest_distance_across_A": 2.36, "interface_dipole_eV": 2.15, "alignment": "staggered (type II), with the lower conduction edge in NaTmS₂ and the higher valence edge in ZnAl₂Se₄"}, "standard_errors": {}, "definitions": {"valence_offset_eV": "The film's valence edge less the substrate's.", "conduction_offset_eV": "The film's conduction edge less the substrate's.", "work_of_separation_J_per_m2": "The energy to part the interface into two relaxed slabs, with the film still strained.", "shortest_distance_across_A": "The shortest distance between an atom of the substrate and one of the film.", "interface_dipole_eV": "How far joining raises the film's levels against the substrate's, from where a common vacuum level puts them."}, "search": ["the learned potential PET-MAD, with D3's dispersion, relaxed 32 placings, and has a work of separation of 0.75 J/m² for this one", "NaTmS₂ ends, before relaxing and in one cell of its face, in NaTmS₂, NaTmS₂ at 2.9 Å", "ZnAl₂Se₄(001) is made neutral by a partly filled outer plane, and ends, before relaxing and in 2 cells of its face, in Al, Se₄ at 1.3 Å, Zn₂Al₂ at 2.7 Å", "the potential has no spin, and was given Y in place of Tm"], "other_endings": [], "bonding": "shortest distance across 2.36 Å (Al–S, the film's atom first); contacts within 1.17 times their covalent radii and 0.7 Å of both atoms' shortest: Al–S 3.2 per nm² at 2.36 Å, Se–Tm 3.2 per nm² at 2.72–3.07 Å, Se–Na 3.2 per nm² at 2.76–3.11 Å, Al–Na 1.6 per nm² at 2.95 Å, Al–Tm 1.6 per nm² at 3.01 Å", "structure": {"cell_A": [[7.792, 0.0, 0.0], [0.0, 7.946, 0.0], [0.0, 0.0, 53.76]], "symbols": "S Na Tm S S Na Tm S S Na Tm S S Na Tm S S Na Tm S S Na Tm S S Na Tm S S Na Tm S S Na Tm S S Na Tm S S Na Tm S S Na Tm S S Na Tm S S Na Tm S Al Se Se Se Se Zn Al Zn Al Se Se Se Se Al Al Se Se Se Se Zn Al Zn Al Se Se Se Se Al Al Se Se Se Se Zn Al Zn Al Se Se Se Se Al Al Se Se Se Se Zn Al Zn Al Se Se Se Se Al", "substrate_atoms": 56, "positions_from_the_learned_potential_A": [[1.95, 6.44, 7.27], [0.0, 4.38, 7.4], [0.0, 0.28, 7.57], [1.95, 2.21, 7.48], [0.0, 0.43, 10.21], [1.95, 6.29, 10.21], [1.95, 2.36, 10.21], [3.9, 4.24, 10.31], [1.95, 2.41, 12.98], [0.0, 0.3, 13.06], [0.0, 4.28, 13.06], [1.95, 6.14, 13.15], [0.0, 4.32, 15.76], [1.95, 2.22, 15.85], [1.95, 6.19, 15.85], [3.9, 0.11, 15.93], [1.95, 6.23, 18.54], [0.0, 4.13, 18.63], [0.0, 0.15, 18.63], [1.95, 2.02, 18.71], [0.0, 0.17, 21.41], [1.98, 6.07, 21.48], [1.91, 2.1, 21.44], [3.9, 3.98, 21.5], [1.89, 2.11, 24.17], [0.01, 0.02, 24.43], [7.79, 4.02, 24.49], [2.16, 5.87, 24.63], [5.85, 6.44, 7.27], [3.9, 4.38, 7.4], [3.9, 0.28, 7.57], [5.85, 2.21, 7.48], [3.9, 0.43, 10.21], [5.84, 6.29, 10.21], [5.84, 2.36, 10.21], [7.79, 4.24, 10.31], [5.84, 2.41, 12.98], [3.9, 0.3, 13.06], [3.9, 4.28, 13.06], [5.84, 6.14, 13.15], [3.9, 4.32, 15.76], [5.84, 2.22, 15.85], [5.84, 6.19, 15.85], [7.79, 0.11, 15.93], [5.84, 6.23, 18.54], [3.9, 4.13, 18.63], [3.9, 0.15, 18.63], [5.84, 2.02, 18.71], [3.9, 0.21, 21.37], [5.81, 6.08, 21.48], [5.89, 2.1, 21.44], [7.79, 4.06, 21.65], [5.91, 2.1, 24.16], [3.89, 0.21, 24.13], [3.9, 3.79, 24.16], [5.64, 5.89, 24.62], [0.01, 1.97, 44.95], [5.83, 1.92, 46.14], [5.8, 6.0, 46.49], [2.01, 5.88, 46.49], [1.99, 2.02, 46.14], [5.65, 4.2, 45.01], [5.66, 7.73, 44.98], [2.16, 7.68, 45.01], [2.15, 4.16, 44.98], [3.92, 7.81, 43.33], [7.72, 7.88, 43.56], [0.09, 4.0, 43.56], [3.89, 4.08, 43.33], [0.01, 5.94, 42.07], [3.91, 1.97, 42.19], [5.79, 5.9, 40.88], [5.92, 2.01, 40.88], [1.89, 1.93, 40.88], [2.03, 5.98, 40.88], [5.86, 7.93, 39.47], [5.86, 3.95, 39.47], [1.96, 3.95, 39.47], [1.96, 7.93, 39.47], [3.94, 3.9, 38.02], [7.77, 4.01, 38.02], [0.05, 7.87, 38.02], [3.87, 0.04, 38.02], [0.01, 1.97, 36.76], [3.91, 5.94, 36.76], [5.79, 1.93, 35.47], [5.92, 5.98, 35.47], [1.89, 5.9, 35.47], [2.03, 2.01, 35.47], [5.86, 3.95, 34.06], [5.86, 7.93, 34.06], [1.96, 7.93, 34.06], [1.96, 3.95, 34.06], [3.94, 7.87, 32.62], [7.77, 0.04, 32.62], [0.05, 3.9, 32.62], [3.87, 4.01, 32.62], [0.01, 5.94, 31.35], [3.91, 1.97, 31.35], [5.76, 5.9, 30.09], [5.91, 2.01, 30.07], [1.89, 1.93, 30.08], [2.06, 6.0, 30.1], [6.01, 7.92, 28.65], [5.92, 3.96, 28.67], [1.85, 3.98, 28.72], [1.86, 7.93, 28.63], [3.91, 3.93, 27.26], [7.77, 3.84, 27.25], [0.07, 7.88, 27.2], [3.9, 0.16, 27.28], [3.9, 6.05, 26.17]], "relaxed_positions_A": [[1.95, 6.44, 7.27], [0.0, 4.38, 7.4], [0.0, 0.28, 7.57], [1.95, 2.21, 7.48], [0.0, 0.43, 10.21], [1.95, 6.29, 10.21], [1.95, 2.36, 10.21], [3.9, 4.24, 10.31], [1.95, 2.41, 12.98], [0.0, 0.3, 13.06], [0.0, 4.28, 13.06], [1.95, 6.14, 13.15], [0.0, 4.32, 15.76], [1.95, 2.22, 15.85], [1.95, 6.19, 15.85], [3.9, 0.11, 15.93], [1.95, 6.23, 18.54], [0.0, 4.13, 18.63], [0.0, 0.15, 18.63], [1.95, 2.02, 18.71], [0.0, 0.2, 21.35], [1.98, 6.06, 21.48], [1.91, 2.09, 21.41], [3.9, 3.93, 21.47], [1.89, 2.11, 24.09], [0.01, 0.01, 24.38], [7.79, 3.97, 24.43], [2.16, 5.79, 24.53], [5.85, 6.44, 7.27], [3.9, 4.38, 7.4], [3.9, 0.28, 7.57], [5.85, 2.21, 7.48], [3.9, 0.43, 10.21], [5.84, 6.29, 10.21], [5.84, 2.36, 10.21], [7.79, 4.24, 10.31], [5.84, 2.41, 12.98], [3.9, 0.3, 13.06], [3.9, 4.28, 13.06], [5.84, 6.14, 13.15], [3.9, 4.32, 15.76], [5.84, 2.22, 15.85], [5.84, 6.19, 15.85], [7.79, 0.11, 15.93], [5.84, 6.23, 18.54], [3.9, 4.13, 18.63], [3.9, 0.15, 18.63], [5.84, 2.02, 18.71], [3.89, 0.24, 21.32], [5.81, 6.07, 21.49], [5.89, 2.09, 21.41], [7.79, 4.01, 21.62], [5.9, 2.1, 24.09], [3.89, 0.19, 24.09], [3.9, 3.76, 24.09], [5.64, 5.82, 24.52], [0.01, 1.94, 44.89], [5.83, 1.88, 46.08], [5.8, 5.96, 46.43], [2.01, 5.85, 46.43], [1.99, 1.99, 46.08], [5.65, 4.16, 44.95], [5.66, 7.69, 44.92], [2.16, 7.65, 44.95], [2.15, 4.12, 44.92], [3.92, 7.77, 43.27], [7.72, 7.85, 43.5], [0.09, 3.97, 43.5], [3.89, 4.05, 43.27], [0.01, 5.91, 42.01], [3.91, 1.94, 42.13], [5.79, 5.87, 40.82], [5.92, 1.97, 40.82], [1.89, 1.89, 40.82], [2.03, 5.94, 40.82], [5.86, 7.89, 39.41], [5.85, 3.92, 39.41], [1.96, 3.92, 39.41], [1.96, 7.89, 39.41], [3.94, 3.87, 37.96], [7.77, 3.97, 37.96], [0.05, 7.84, 37.96], [3.87, 0.0, 37.96], [0.01, 1.94, 36.7], [3.91, 5.91, 36.7], [5.79, 1.89, 35.41], [5.92, 5.94, 35.41], [1.89, 5.87, 35.41], [2.03, 1.97, 35.41], [5.86, 3.92, 34.0], [5.85, 7.89, 34.0], [1.96, 7.89, 34.0], [1.96, 3.92, 34.0], [3.94, 7.84, 32.56], [7.77, 0.0, 32.56], [0.05, 3.87, 32.56], [3.87, 3.97, 32.56], [0.01, 5.9, 31.29], [3.91, 1.94, 31.29], [5.76, 5.85, 30.02], [5.92, 1.98, 30.0], [1.89, 1.89, 30.01], [2.06, 5.96, 30.03], [6.0, 7.88, 28.6], [5.92, 3.92, 28.58], [1.86, 3.94, 28.65], [1.85, 7.89, 28.57], [3.91, 3.86, 27.16], [7.77, 3.82, 27.15], [0.06, 7.88, 27.14], [3.9, 0.1, 27.2], [3.9, 5.99, 26.1]], "largest_force_eV_per_A": 0.017}, "notes_on_the_results": {"warnings": ["The slab of ZnAl₂Se₄ carries a field, by which its levels are put 0.17 eV higher at the interface than in its middle. The values are less sure for that.", "Alone, the slab of ZnAl₂Se₄ has states deep in its gap, as a face that isn't fully reconstructed does. Its bare levels, the dipole and the work may therefore be far from a real surface's, and so may the line-up where the crystals hardly bond.", "Alone, the slab of ZnAl₂Se₄ has rearranged, moving an atom of Al by 3.3 Å. Its bare levels are that slab's, and the work is measured against it."]}, "run_times": ["structure search with the learned potential PET-MAD and D3 (112 atoms): 241 s on 16 vCPUs (AMD EPYC).", "r²SCAN+rVV10 potentials and edges of a bulk crystal in our DFT code, 2 runs (4 to 7 atoms): 7 to 8 s each on 16 vCPUs (AMD EPYC, Intel Xeon).", "HSE06 band edges of a bulk crystal in our DFT code (4 atoms): 19 s on 16 vCPUs (AMD EPYC).", "HSE06 band edges of a bulk crystal in our DFT code (7 atoms): 12 s on 16 vCPUs (AMD EPYC).", "r²SCAN+rVV10 relaxation of a slab in our DFT code, 3 runs (56 to 112 atoms): 48 to 201 s each on 16 vCPUs (AMD EPYC, Intel Xeon).", "r²SCAN+rVV10 single point of a slab in our DFT code, 3 runs (56 to 112 atoms): 42 to 194 s each on 16 vCPUs (AMD EPYC)."]}